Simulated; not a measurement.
{"material": "perovskite BaTiO₃ with 6 Sr for Ba and 6 Hf for Ti in 8 formula units, with its cations in a quasi-random order, stress-free", "wanted": "its energy against competing phases", "series": ["perovskite BaTiO₃ with 6 Sr for Ba and 6 M for Ti in 8 formula units, with its cations in a quasi-random order, stress-free: M changes", "perovskite BaTiO₃ with 6 Sr for Ba in 8 formula units, made neutral, with its cations in a quasi-random order, stress-free: what makes it neutral changes", "perovskite BaTiO₃ with n times 1 Sr for Ba and 1 Hf for Ti, with its cations in a quasi-random order, stress-free: the share changes", "perovskite BaTiO₃ with 6 M for Ba and 6 Hf for Ti in 8 formula units, with its cations in a quasi-random order, stress-free: M changes", "perovskite ATiO₃ with 6 Sr for A and 6 Hf for Ti in 8 formula units, with its cations in a quasi-random order, stress-free: A changes"], "method": "Plane-wave PAW DFT in VASP 6.6.1 (a patched build, r10), at 0 K and without spin, in a neutral periodic cell, Ba₂Sr₆Ti₂Hf₆O₂₄. It has a cutoff of 600 eV, mostly the GW potentials, a correction for Pulay stress, and 8 k-points, moved a quarter of a step off Γ. Its cations' order is the one in that cell whose pair correlations are nearest to a random alloy's. The learned potential PET-MAD searched for distortions from 34 shaken starts, and PBEsol relaxed its lowest 2 minima and went on from the lowest. As the cell repeats, its remaining Ba and Ti atoms form endless rows of sites under 4 Å apart. Each functional relaxed the atoms and the lattice itself, and went on downhill wherever a vibration at Γ was unstable, alone or with a strain, whose stiffness was taken from the learned potential. So only distortions with this cell's period were tried. Each other phase has its own search and relaxations, in a cell and on a k-mesh of its own. HSE06's energies are for the r²SCAN+rVV10 structures, as PBEsol's on a fine k-mesh plus the hybrid's change from it on a coarse one.", "definitions": "A formula unit is that of the undoped host, BaTiO₃, with its share of any added or missing atoms. Energies have no zero-point or thermal part, and no surfaces. A cell's framework is the bonds of the cations on Ti's sites, up to 1.3 times each one's mean length. The cell counts as its phase while it keeps most of the ideal framework's bonds, gains few others, and keeps roughly its shape, so it may be tilted, distorted, or rebuilt around a dopant. Coordinations are Hoppe's effective ones. Other compounds of these elements, which weren't tried, may lie lower.", "known_errors": ["These energies have no check against measurements for such oxides.", "In four cases, finer k-meshes moved these energies by up to 1.5 meV per formula unit (6% of that difference), and HSE06's by up to 4 meV (1% of that one).", "A doped cell is one arrangement, and not an average over them. So the arrangement, and the cell's shape, can decide the sign of a change, and of a trend with the share.", "The learned potential slightly favours polar forms. Of the first 135 cells that were searched again from another seed, two ended lower, by 1 and 4 meV per formula unit. "], "a_formula_unit_could_split_into": {"perovskite BaTiO₃": 0.25, "perovskite SrHfO₃": 0.75}, "its energy over the compounds into which it could split, in meV per formula unit": {"methods_agree_on_the_sign": "yes"}, "each_phase_in_r²SCAN+rVV10": {"perovskite": {"space_group": "Cc", "a_b_c_A": [4.056, 4.066, 4.056], "volume_per_formula_unit_A3": 66.89, "mean_bond_A_and_coordination": {"Ba": [2.855, 10.7], "Sr": [2.748, 9.7], "Hf": [2.072, 6.0], "Ti": [1.952, 5.4]}, "framework's_bonds": {"ideal": 48, "lost": 0, "new": 0}, "largest_shift_from_an_ideal_site_A": 0.48, "HSE06_gap_eV": 4.53}, "perovskite BaTiO₃": {"space_group": "R3m", "a_b_c_A": [4.005, 4.005, 4.007], "volume_per_formula_unit_A3": 64.27, "mean_bond_A_and_coordination": {"Ba": [2.829, 11.9], "Ti": [1.952, 5.1]}, "framework's_bonds": {"ideal": 24, "lost": 0, "new": 0}, "largest_shift_from_an_ideal_site_A": 0.19, "HSE06_gap_eV": 3.87}, "perovskite SrHfO₃": {"space_group": "Pnma", "a_b_c_A": [4.078, 4.078, 4.071], "volume_per_formula_unit_A3": 67.69, "mean_bond_A_and_coordination": {"Sr": [2.687, 8.2], "Hf": [2.078, 6.0]}, "framework's_bonds": {"ideal": 24, "lost": 0, "new": 0}, "largest_shift_from_an_ideal_site_A": 0.41, "HSE06_gap_eV": 5.86}}, "run_times": ["a search with the learned potential PET-MAD, 3 runs (20 to 40 atoms): 61 to 262 s each on 16 vCPUs (AMD EPYC).", "PBEsol relaxation in VASP, 3 runs (40 atoms): 311 to 773 s each on 32 vCPUs (AMD EPYC).", "PBEsol forces on displaced atoms in VASP, 7 runs (40 atoms): 1,223 to 3,249 s each on 32 vCPUs (AMD EPYC, Intel Xeon).", "r²SCAN+rVV10 relaxation in VASP, 2 runs (40 atoms): 750 to 1,916 s each on 32 vCPUs (AMD EPYC, Intel Xeon).", "PBEsol permittivity and Born charges by perturbation theory in VASP, 2 runs (40 atoms): 1,745 to 2,607 s each on 32 vCPUs (AMD EPYC).", "r²SCAN+rVV10 forces on displaced atoms in VASP, 5 runs (40 atoms): 916 to 1,368 s each on 32 vCPUs (AMD EPYC, Intel Xeon).", "r²SCAN+rVV10 relaxation under constant forces in VASP, 3 runs (40 atoms): 312 to 1,909 s each on 32 vCPUs (AMD EPYC).", "r²SCAN+rVV10 levels on a fine mesh in VASP (40 atoms): 1,084 s on 32 vCPUs (AMD EPYC).", "PBEsol relaxation under constant forces in VASP, 2 runs (40 atoms): 225 to 518 s each on 32 vCPUs (AMD EPYC, Intel Xeon).", "PBEsol levels on a fine mesh in VASP, 2 runs (40 atoms): 401 to 867 s each on 32 vCPUs (AMD EPYC, Intel Xeon).", "LDA relaxation in VASP (40 atoms): 1,111 s on 32 vCPUs (Intel Xeon).", "LDA forces on displaced atoms in VASP, 2 runs (40 atoms): 961 to 1,169 s each on 32 vCPUs (AMD EPYC).", "LDA permittivity and Born charges by perturbation theory in VASP (40 atoms): 1,364 s on 32 vCPUs (AMD EPYC).", "LDA relaxation under constant forces in VASP, 2 runs (40 atoms): 252 to 264 s each on 32 vCPUs (AMD EPYC).", "LDA levels on a fine mesh in VASP (40 atoms): 657 s on 32 vCPUs (AMD EPYC).", "HSE06 single point in VASP, 3 runs (20 to 40 atoms): 410 to 1,535 s each on 32 vCPUs (AMD EPYC).", "dielectric-dependent hybrid single point in VASP (40 atoms): 1,200 s on 32 vCPUs (AMD EPYC).", "PBEsol relaxation in VASP, 6 runs (20 atoms): 121 to 265 s each on 16 vCPUs (AMD EPYC, Intel Xeon).", "PBEsol forces on displaced atoms in VASP, 4 runs (20 atoms): 451 to 845 s each on 16 vCPUs (AMD EPYC, Intel Xeon).", "r²SCAN+rVV10 relaxation in VASP, 2 runs (20 atoms): 628 to 967 s each on 16 vCPUs (AMD EPYC).", "PBEsol permittivity and Born charges by perturbation theory in VASP, 2 runs (20 atoms): 544 to 1,120 s each on 16 vCPUs (AMD EPYC, Intel Xeon).", "r²SCAN+rVV10 forces on displaced atoms in VASP, 4 runs (20 atoms): 690 to 859 s each on 16 vCPUs (AMD EPYC).", "LDA relaxation in VASP, 2 runs (20 atoms): 174 to 301 s each on 16 vCPUs (AMD EPYC, Intel Xeon).", "LDA forces on displaced atoms in VASP, 4 runs (20 atoms): 120 to 584 s each on 16 vCPUs (AMD EPYC).", "PBEsol levels on a fine mesh in VASP, 2 runs (20 atoms): 229 to 291 s each on 16 vCPUs (AMD EPYC)."]}